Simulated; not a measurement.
{"formula": "Al2SnS4", "space_group": "Cccm", "property": "lattice thermal conductivity", "of": {"temperature_K": 300}, "method": {"name": "harmonic phonons by finite displacements in r²SCAN", "program": "Our DFT code for the forces and phonopy 4.13 for the interpolation, with our own scripts for the force constants and sums", "known_error": "In our tests of r²SCAN, 11 of 136 crystals with a measured structure had an imaginary mode, and in 7 crystals whose lowest mode was at 20i to 73i cm⁻¹, VASP's lay within 9 cm⁻¹ of it."}, "notes": ["Wavevectors q are in the reciprocal axes of the conventional cell.", "The values leave out spin–orbit coupling.", "The remaining notes are on the crystal's structure and ground state.", "The gap in r²SCAN is typically 20 to 30% too narrow, by our tests."], "caution": "Some of these results are doubtful; see the notes after them.", "structure": {"cell": {"a": 5.939, "b": 10.338, "c": 10.358}, "sites": [["Al", "8l", 0.0013, 0.2622, 0], ["Sn", "4a", 0, 0, 0.25], ["S", "8k", 0.25, 0.25, 0.1651], ["S", "8l", 0.2312, 0.9141, 0]], "relaxed_in": "r²SCAN", "starting_structure": "a guess, made by putting other elements into another crystal's structure, and relaxing or resizing it with learned potentials"}, "values": {"conductivity_W_per_m_K": null}, "ground_state": {"method": "r²SCAN", "program": "our DFT code", "energy_above_hull_meV_per_atom": 38, "magnetic_order": "none"}, "notes_on_the_results": {"notes": ["No conductivity was calculated, since the Boltzmann equation needs every phonon to be real.", "There are imaginary modes at 6 of the 6 wavevectors that were calculated. The lowest calculated mode is 66i cm⁻¹ at q = (0, 0, 1/2). It has 75% of its kinetic energy on Sn and 20% on S, and moves the atoms mostly along b. Sn moves furthest. So the crystal would distort at 0 K, unless zero-point motion prevents it. Heat can make such a structure stable, which harmonic phonons can't show."]}, "run_times": {"this_property": ["Our DFT code, r²SCAN single point, 58 runs: from 9 s (14 atoms, 128 k-points) to 26 s (28 atoms, 64 k-points) on 16 vCPUs, summing to 18 min.", "Our DFT code, r²SCAN DFPT permittivity and Born charges with their ground state (14 atoms, 48 k-points, further k-points of its own for the field's response): 30 s on 16 vCPUs (AMD EPYC).", "phonopy, phonon spectrum and thermal properties from given force constants (14 atoms): 3 s on 4 vCPUs (AMD EPYC).", "phonopy, phonon density of states from given force constants (14 atoms): 2 s on 4 vCPUs (AMD EPYC).", "Together these used 5.1 vCPU-hours."]}}